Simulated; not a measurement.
{"formula": "Hg3HfSe2F6", "space_group": "P-3m1", "property": "Bader charges", "method": {"name": "r²SCAN, with Bader's analysis of the density", "program": "our DFT code", "known_error": "In our tests on over 100 crystals, our DFT code's and VASP's mean charges of an element differed by 0.01 e in the median, and by about 0.3 e at most, in perchlorates, where our DFT code's match a calculation with all the electrons."}, "notes": ["A Bader charge is not an oxidation state: in a salt it's usually smaller, and in an alloy it also counts how the atoms share the space.", "Our own script averages the atoms' charges, and gives any maximum of the density on a bond between two like atoms of a non-metal or metalloid to those atoms.", "The values leave out spin–orbit coupling.", "The remaining notes are on the crystal's structure and ground state.", "The gap of a halide in r²SCAN is typically 25 to 35% too narrow, by our tests."], "values": {"mean_charges_e": {"Hg": 0.69, "Hf": 2.9, "Se": -0.16, "F": -0.78}, "mean_basin_volumes_Å3": {"Hg": 23.6, "Hf": 9.8, "Se": 29.0, "F": 15.5}}, "structure": {"cell": {"a": 7.302, "c": 5.025}, "sites": [["Hg", "3e", 0.5, 0, 0], ["Hf", "1b", 0, 0, 0.5], ["Se", "2d", "1/3", "2/3", 0.2685], ["F", "6i", 0.1313, 0.8687, 0.7248]], "relaxed_in": "r²SCAN", "starting_structure": "a guess, made by putting other elements into another crystal's structure, and relaxing or resizing it with learned potentials"}, "ground_state": {"method": "r²SCAN", "program": "our DFT code", "energy_above_hull_meV_per_atom": 0, "magnetic_order": "none"}, "run_times": {"this_property": ["Our DFT code, r²SCAN single point with Bader charges (12 atoms, 200 k-points): 42 s on 4 vCPUs (Intel Xeon)."]}}